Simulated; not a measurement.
{"formula": "Cm5Tc2O12", "space_group": "C2/m", "property": "effective masses", "method": {"name": "r²SCAN without spin–orbit coupling or phonons, as the bare bands' conductivity masses, averaged over each edge's carriers at 300 K", "program": "The DFT code and BoltzTraP2 26.3.1"}, "notes": ["A carrier's mass is the harmonic mean over directions.", "The distance to the next band is the least at one k-point, among the states within 0.1 eV of the edge.", "The masses are averaged over magnetic domains.", "The moments are held in their order, which a real crystal may have lost at 300 K. Another order, even of nearly the same energy, can halve or double a heavy mass.", "Values are capped at 50 mₑ. A heavier mass is only rough, and the interpolation's noise can make it far too light.", "In reality an actinide's 5f bands are much changed by spin–orbit coupling and by correlation, which are left out, so the figures for any edge that is made of them are only a rough guide.", "The remaining notes are on the crystal's structure and ground state.", "Nearly all the compounds of Cm from which the hull is built are copies of like elements' compounds, so a missing competing phase is likelier than usual.", "The ground state's band edges weren't searched for again with spin–orbit coupling, so its gap with that may be too wide. The ground state's two gaps alone don't show whether spin–orbit coupling has inverted the bands.", "With spin–orbit coupling a gap in r²SCAN is usually too narrow, unless the bands are inverted, so it needn't be nearer the real one than the gap without.", "r²SCAN can choose the wrong magnetic order, or give one to a crystal that really has none."], "caution": "Some of these results are doubtful; see the notes after them.", "structure": {"cell": {"a": 12.713, "b": 5.771, "c": 7.663, "beta": 107.74}, "sites": [["Cm", "2a", 0, 0, 0], ["Cm", "4i", 0.3066, 0, 0.1444], ["Cm", "4i", 0.3119, 0, 0.6685], ["Tc", "4h", 0, 0.222, 0.5], ["O", "4i", 0.0004, 0, 0.6961], ["O", "4i", 0.4992, 0, 0.3303], ["O", "8j", 0.155, 0.2518, 0.0765], ["O", "8j", 0.1606, 0.2495, 0.58]], "relaxed_in": "r²SCAN", "starting_structure": "a guess, made by putting other elements into another crystal's structure, with its cell estimated from like compounds, by learned potentials and a fit to DFT's volumes"}, "values": {"electron_mass_mₑ": 32, "electron_masses_by_direction_mₑ": {"along b": 18, "at 6° from the normal to the bc plane": 38, "at 6° from c": "over 50"}, "electron_density_of_states_mass_mₑ": 15, "effective_density_of_conduction_states_at_300_K_per_cm3": 1.5e+21, "distance_to_the_next_conduction_band_of_its_spin_eV": 1.01, "hole_mass_mₑ": 6.4, "hole_masses_by_direction_mₑ": {"at 8° from c": 4.1, "along b": 6.3, "at 8° from the normal to the bc plane": 14}, "hole_density_of_states_mass_mₑ": 7.8, "effective_density_of_valence_states_at_300_K_per_cm3": 5.5e+20, "distance_to_the_next_valence_band_of_its_spin_eV": 0.02}, "ground_state": {"method": "r²SCAN", "program": "dft", "energy_above_hull_meV_per_atom": 0, "magnetic_order": "antiferromagnetic"}, "notes_on_the_results": {"notes": ["Spin–orbit coupling, which is left out, takes much of r²SCAN's gap, so the real masses may be far from these, and even several times lighter.", "Electrons: 18.1 mₑ along b, 38.0 at 6° from the normal to the bc plane and 73 at 6° from c, with a harmonic mean of 31.5. Their density-of-states mass, with all bands and valleys, is 15.5 mₑ. At the edge's own wavevector, the next band of its spin lies 1.15 eV higher. Among the states within 0.1 eV of the edge, that vertical distance falls to about 1.01 eV.", "HSE06 puts a band edge in another valley, so the masses may differ from these.", "The gap of these bands, 0.19 eV, is well under HSE06's, 1.16, but HSE06 can overstate the gaps of such compounds, so either may be the nearer.", "The real crystal may be a metal, without these band edges.", "The magnetic cell is twice as large as the crystal's primitive cell. That folds the bands, so the next band can be the same one, brought from another wavevector.", "The remaining notes are on the crystal's structure and ground state.", "Without a U, the gap in r²SCAN of a compound with moments on an open d shell can be several times too narrow."], "on_the_method": {"known_error": "We have no test on magnets or on bands as narrow as its electrons' and holes', whose masses depend strongly on the functional, and whose real carriers often hop as small polarons."}}, "run_times": {"this_property": ["r²SCAN single point with band energies, 8 runs (38 atoms, 90 k-points, spin-polarised): from 3.9 min (bands at 58 k-points) to 6.7 min (bands at 160 k-points) on 16 vCPUs (Intel Xeon), summing to 44 min.", "BoltzTraP2, band interpolation and Boltzmann transport (38 atoms, 14 bands, 408 irreducible k-points): 9 s on 4 vCPUs (AMD EPYC).", "Together these used 12 vCPU-hours."]}}